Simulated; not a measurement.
{"property": "how strain changes a point defect's energies", "host": "zinc-blende GaSb", "formula": "GaSb", "defect": "an interstitial H paired with an interstitial H", "symbol": "H_i–H_i", "method": "Plane-wave PAW DFT, in a supercell of 256 sites with one k-point away from Γ, Gaussian smearing of 0.01 eV and no symmetry, at 0 K and without vibrations, dispersion or spin–orbit coupling. Each charge starts from its own lowest site, structure and spin, which a search of many sites, rebonded shapes and random moves had found in r²SCAN and HSE06, without strain and with an older build. At the charge 0 the start is instead a lower state that another HSE06 run had found. HSE06 relaxed the atoms to 0.005 eV/Å without strain, and to 0.01 at each strain of the series. DD-r²SCAN and r²SCAN each moved the atoms again, without strain. Each method has its own lattice and elastic constants, and its cutoff's middle is 510 eV in HSE06, 570 eV in DD-r²SCAN and 570 eV in r²SCAN. DD-r²SCAN is a dielectric-dependent global hybrid on r²SCAN, whose 6.5% of exact exchange is the inverse of r²SCAN's optical permittivity. Each relaxed cell was searched for lower electronic states. A strained one starts from the unstrained structure and magnetic order, so another form may come lower under strain. Dipoles come from the stress less the perfect supercell's, averaged over the defect's own symmetry.", "known_error": "Against measurements, and as a share of their mean size, HSE06 missed the volumes of 12 dopants in Si, Ge, GaAs and diamond by 20% on average, the pressure shifts of 16 levels in Si, Ge, GaAs and InP by 19%, and the traceless dipoles of 6 defects in Si and diamond by 26%, with every clear sign right. Most of those levels' shifts are largely the band's own. No other host was checked, and so no oxide or nitride.", "definitions": "Strain and stress are positive in tension. The conventional cell's a lies along x and its b in the plane of x and y, and tensors are listed as xx, yy, zz, yz, xz and xy. The elastic dipole is minus the formation energy's slope in the strain, with the atoms' chemical potentials fixed. The relaxation volume is that energy's slope in the pressure, where 1 Å³ is 6.24 meV/GPa. It's the crystal's change of volume at a fixed number of sites. An atom's listed neighbours are only its nearest, and may leave out bonds that are over about a tenth longer. Under biaxial strain the crystal is a film on the named plane with a free face, and under uniaxial stress a bar along the named direction with free sides, both by linear elasticity. Slopes are for the printed orientation under each equivalent plane or direction. The series takes at each sign the one that lowers the energy most, as if the defect could turn.", "notes": [], "host_crystal": {"space_group": "F-43m", "a_b_c_Å": {"HSE06": [6.141, 6.141, 6.141], "DD-r²SCAN": [6.122, 6.122, 6.122], "r²SCAN": [6.132, 6.132, 6.132]}, "volume_per_atom_Å3": {"HSE06": 28.94, "DD-r²SCAN": 28.68, "r²SCAN": 28.82}, "bulk_modulus_GPa": {"HSE06": 54, "DD-r²SCAN": 55, "r²SCAN": 54}, "elastic_constants_in_HSE06_GPa": {"C11": 87, "C12": 37, "C44": 44}, "band_gap_eV": {"HSE06": 0.73, "DD-r²SCAN": 0.73, "r²SCAN": 0.42}, "gap_under_pressure_meV_per_GPa": {"HSE06": 152.6, "DD-r²SCAN": 144.9, "r²SCAN": 141.1}}, "states": [{"charge": 0, "net_spin_μB": 0, "structure_in_HSE06": {"point_group_within_0.04_Å": "-42m", "in_words": "One H lies between the sites, with 1 H at 0.75 Å, 2 Ga at 2.50 Å, 1 Sb at 2.71 Å and 2 Ga at 2.93 Å. A second has the same distances.", "nearest_atoms_Å": ["H -0.38 0.00 0.00", "H 0.38 0.00 0.00", "Ga -1.55 1.56 1.56", "Ga -1.55 -1.56 -1.56", "Ga 1.55 1.56 -1.56", "Ga 1.55 -1.56 1.56", "Sb 3.08 0.00 0.00", "Sb -3.08 0.00 0.00"]}, "Bader_charges_and_volumes_in_HSE06": "H -0.06 e and 5.0 Å³; H -0.06 e and 5.0 Å³; the perfect host's Ga +0.44 e and 20.6 Å³; the perfect host's Sb -0.44 e and 37.3 Å³", "elastic_dipole_eV": {"HSE06": [1.7, 2.0, 2.0, 0.0, 0.0, 0.0], "DD-r²SCAN": [1.9, 2.2, 2.2, 0.0, 0.0, 0.0], "r²SCAN": [1.9, 2.1, 2.1, 0.0, 0.0, 0.0]}, "relaxation_volume_Å3": {"HSE06": 5.6, "DD-r²SCAN": 6.0, "r²SCAN": 6.1}, "slopes_of_the_formation_energy": {"meV_per_%_of_biaxial_strain": {"(0 0 1), (0 1 0)": {"HSE06": -20, "DD-r²SCAN": -22, "r²SCAN": -22}, "(1 0 0)": {"HSE06": -25, "DD-r²SCAN": -27, "r²SCAN": -27}}, "meV_per_%_of_strain_under_uniaxial_stress": {"[1 1 0], [1 -1 0], [1 0 -1], [1 0 1]": {"HSE06": -10, "DD-r²SCAN": -11, "r²SCAN": -11}, "[0 1 1], [0 1 -1]": {"HSE06": -12, "DD-r²SCAN": -13, "r²SCAN": -13}}}}], "agreement_of_the_methods": "Each of the defect's volumes and slopes has 3 methods. Of the 5 that aren't close to zero, they agree on every sign, and their range is a median 8% of the largest size.", "series_in_HSE06": {"hydrostatic_pressure": {"volume_change_%": [-1.5, 0.0, 1.5], "pressure_GPa": [0.83, 0.0, -0.77], "band_gap_eV": [0.858, 0.734, 0.611], "charge_0": {"change_in_formation_energy_meV": [29, 0, -28], "mean_distance_from_H_to_its_1_nearest_H_Å": [0.753, 0.753, 0.753]}}, "biaxial_strain_on_(0 0 1)_unless_another_is_named": {"strain_%": [-2.0, -1.0, 0.0, 1.0, 2.0], "stress_GPa": [-2.0, -0.96, 0.0, 0.9, 1.73], "volume_change_per_unit_strain": 1.16, "band_gap_eV": [0.836, 0.788, 0.734, 0.565, 0.399], "charge_0": {"plane": ["(0 0 1)", "(0 0 1)", null, "(1 0 0)", "(1 0 0)"], "change_in_formation_energy_meV": [47, 22, 0, -24, -44], "mean_distance_from_H_to_its_1_nearest_H_Å": [0.753, 0.753, 0.753, 0.754, 0.754]}}, "uniaxial_stress_along_[1 1 0]_unless_another_is_named": {"strain_%": [-1.0, 0.0, 1.0], "stress_GPa": [-0.93, 0.0, 0.88], "volume_change_per_unit_strain": 0.56, "band_gap_eV": [0.717, 0.734, 0.654], "charge_0": {"direction": ["[1 1 0]", null, "[0 1 1]"], "change_in_formation_energy_meV": [10, 0, -12], "mean_distance_from_H_to_its_1_nearest_H_Å": [0.753, 0.753, 0.753]}}}, "run_times": ["HSE06 relaxation and search for lower states of the perfect supercell, in the DFT code (256 atoms): 140 s on one H200.", "HSE06 relaxation and search for lower states, in the DFT code (258 atoms): 174 s on one H100.", "HSE06 relaxations and searches for lower states under strain of the perfect supercell, in the DFT code, 4 runs (256 atoms): 261 to 527 s each on one H200.", "HSE06 relaxations and searches for lower states under strain of the perfect supercell, in the DFT code (256 atoms): 297 s on one H100.", "HSE06 relaxations and searches for lower states under strain, in the DFT code (258 atoms): 1,225 s on one H100.", "DD-r²SCAN relaxation and search for lower states of the perfect supercell, in the DFT code (256 atoms): 174 s on one H200.", "DD-r²SCAN relaxation and search for lower states, in the DFT code (258 atoms): 200 s on one H100.", "r²SCAN relaxation and search for lower states of the perfect supercell, in the DFT code (256 atoms): 449 s on 32 vCPUs (AMD EPYC).", "r²SCAN relaxation and search for lower states, in the DFT code (258 atoms): 1,042 s on 32 vCPUs (AMD EPYC 9755)."]}